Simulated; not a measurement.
{"series": "Diffusion of H as an interstitial along grain boundaries of WSi2 (C11b)", "what_changes": "the boundary", "about": "These values are gathered from the members' own records, and the series may have further members that aren't given here. A pair of members is compared in the methods that have both. The methods disagree on it if two put it in opposite orders, each by more than any stated margin, and it's otherwise too close to tell if one is within that margin. Signs are counted likewise. A percentage is null where the mean size is within the margin. Agreement between methods doesn't show that they're right.", "quantities": [{"quantity": "migration barrier in the easiest direction, in eV", "methods_and_checks": ["r²SCAN forms and saddles in the DFT code, from a learned potential's search, with the other methods as single points on those structures, scaled to their own lattices. They're at 0 K, with one defect in a small periodic cell. Each migration barrier counts from the lowest state in its own cell, so a boundary that binds the mover can have a higher one than the crystal and still carry more. A migration barrier leaves out the cost of forming the defect. Antisites weren't sought beside a guest, while one of the host's own defects stands for any small group that was found with that atom less or more. Too few measurements could be compared to pass or fail our migration barriers in conducting compounds. The mean error of r²SCAN was 1.56 eV for 3 loosely measured activation energies of guests in films of TiN (205% of their size, with all of ours too high). Such measurements disagree widely, and a film may have open gaps between its grains."], "members": [{"member": "(103)[010] symmetric tilt boundary", "r²SCAN": 0.27, "PBEsol": 0.25, "RPBE": 0.25}, {"member": "(211) twin boundary", "r²SCAN": 0.4, "PBEsol": 0.45, "RPBE": 0.39}, {"member": "(112)[1-10] symmetric tilt boundary", "r²SCAN": 0.72, "PBEsol": 0.84, "RPBE": 0.72}, {"member": "(114)[1-10] symmetric tilt boundary", "r²SCAN": 0.66, "PBEsol": 0.77, "RPBE": 0.68}], "agreement": {"margin": 0.05, "all methods": {"on_each_member's_sign": {"agree": 4, "disagree": 0}, "on_each_pair's_order": {"agree": 5, "disagree": 0, "too_close_to_tell": 1}}, "PBEsol against r²SCAN": {"on_each_member's_sign": {"agree": 4, "disagree": 0}, "on_each_pair's_order": {"agree": 6, "disagree": 0}, "mean_difference": 0.065, "mean_absolute_difference_as_percent_of_the_mean_size": 14.6, "mean_absolute_difference_in_changes_between_members_as_percent_of_their_mean_size": 29.8}, "RPBE against r²SCAN": {"on_each_member's_sign": {"agree": 4, "disagree": 0}, "on_each_pair's_order": {"agree": 5, "disagree": 0, "too_close_to_tell": 1}, "mean_difference": -0.0025, "mean_absolute_difference_as_percent_of_the_mean_size": 2.4, "mean_absolute_difference_in_changes_between_members_as_percent_of_their_mean_size": 8.1}}}, {"quantity": "segregation energy of the lowest state, in eV (negative where it's bound)", "methods_and_checks": ["r²SCAN forms and saddles in the DFT code, from a learned potential's search, with the other methods as single points on those structures, scaled to their own lattices. They're at 0 K, with one defect in a small periodic cell. Each migration barrier counts from the lowest state in its own cell, so a boundary that binds the mover can have a higher one than the crystal and still carry more. A migration barrier leaves out the cost of forming the defect. Antisites weren't sought beside a guest, while one of the host's own defects stands for any small group that was found with that atom less or more. Too few measurements could be compared to pass or fail our migration barriers in conducting compounds. The mean error of r²SCAN was 1.56 eV for 3 loosely measured activation energies of guests in films of TiN (205% of their size, with all of ours too high). Such measurements disagree widely, and a film may have open gaps between its grains. The perfect crystal's energy, from which a segregation energy counts, is corrected to a cell of 432 sites, by a method's own change there, or else by that of r²SCAN (or RPBE, for RPBE+D4). In MoSi2 and WSi2 a defect's energy can converge slowly with the cell's size. So a weak binding's sign may differ at a lower coverage. "], "members": [{"member": "(103)[010] symmetric tilt boundary", "r²SCAN": -0.07, "PBEsol": -0.15, "RPBE": -0.18}, {"member": "(211) twin boundary", "r²SCAN": -0.76, "PBEsol": -0.84, "RPBE": -0.79}, {"member": "(112)[1-10] symmetric tilt boundary", "r²SCAN": -1.05, "PBEsol": -1.07, "RPBE": -1.02}, {"member": "(114)[1-10] symmetric tilt boundary", "r²SCAN": -0.99, "PBEsol": -1.01, "RPBE": -0.97}], "agreement": {"margin": 0.05, "all methods": {"on_each_member's_sign": {"agree": 4, "disagree": 0}, "on_each_pair's_order": {"agree": 5, "disagree": 0, "too_close_to_tell": 1}}, "PBEsol against r²SCAN": {"on_each_member's_sign": {"agree": 4, "disagree": 0}, "on_each_pair's_order": {"agree": 6, "disagree": 0}, "mean_difference": -0.05, "mean_absolute_difference_as_percent_of_the_mean_size": 7.0, "mean_absolute_difference_in_changes_between_members_as_percent_of_their_mean_size": 7.6}, "RPBE against r²SCAN": {"on_each_member's_sign": {"agree": 4, "disagree": 0}, "on_each_pair's_order": {"agree": 5, "disagree": 0, "too_close_to_tell": 1}, "mean_difference": -0.0225, "mean_absolute_difference_as_percent_of_the_mean_size": 6.6, "mean_absolute_difference_in_changes_between_members_as_percent_of_their_mean_size": 14.8}}}, {"quantity": "migration barrier in the easiest direction less the perfect crystal's, in eV", "methods_and_checks": ["r²SCAN forms and saddles in the DFT code, from a learned potential's search, with the other methods as single points on those structures, scaled to their own lattices. They're at 0 K, with one defect in a small periodic cell. Each migration barrier counts from the lowest state in its own cell, so a boundary that binds the mover can have a higher one than the crystal and still carry more. A migration barrier leaves out the cost of forming the defect. Antisites weren't sought beside a guest, while one of the host's own defects stands for any small group that was found with that atom less or more. Too few measurements could be compared to pass or fail our migration barriers in conducting compounds. The mean error of r²SCAN was 1.56 eV for 3 loosely measured activation energies of guests in films of TiN (205% of their size, with all of ours too high). Such measurements disagree widely, and a film may have open gaps between its grains."], "members": [{"member": "(103)[010] symmetric tilt boundary", "r²SCAN": -0.04, "PBEsol": -0.12, "RPBE": -0.07}, {"member": "(211) twin boundary", "r²SCAN": 0.1, "PBEsol": 0.08, "RPBE": 0.08}, {"member": "(112)[1-10] symmetric tilt boundary", "r²SCAN": 0.41, "PBEsol": 0.46, "RPBE": 0.41}, {"member": "(114)[1-10] symmetric tilt boundary", "r²SCAN": 0.35, "PBEsol": 0.39, "RPBE": 0.37}], "agreement": {"margin": 0.05, "all methods": {"on_each_member's_sign": {"agree": 3, "disagree": 0, "too_close_to_tell": 1}, "on_each_pair's_order": {"agree": 5, "disagree": 0, "too_close_to_tell": 1}}, "PBEsol against r²SCAN": {"on_each_member's_sign": {"agree": 3, "disagree": 0, "too_close_to_tell": 1}, "on_each_pair's_order": {"agree": 6, "disagree": 0}, "mean_difference": -0.0025, "mean_absolute_difference_as_percent_of_the_mean_size": 21.1, "mean_absolute_difference_in_changes_between_members_as_percent_of_their_mean_size": 28.1}, "RPBE against r²SCAN": {"on_each_member's_sign": {"agree": 3, "disagree": 0, "too_close_to_tell": 1}, "on_each_pair's_order": {"agree": 5, "disagree": 0, "too_close_to_tell": 1}, "mean_difference": -0.0075, "mean_absolute_difference_as_percent_of_the_mean_size": 7.8, "mean_absolute_difference_in_changes_between_members_as_percent_of_their_mean_size": 10.6}}}, {"quantity": "activation energy of that mover's dilute flux in the easiest direction less the perfect crystal's, in eV (with the segregation energy counted)", "methods_and_checks": ["r²SCAN forms and saddles in the DFT code, from a learned potential's search, with the other methods as single points on those structures, scaled to their own lattices. They're at 0 K, with one defect in a small periodic cell. Each migration barrier counts from the lowest state in its own cell, so a boundary that binds the mover can have a higher one than the crystal and still carry more. A migration barrier leaves out the cost of forming the defect. Antisites weren't sought beside a guest, while one of the host's own defects stands for any small group that was found with that atom less or more. Too few measurements could be compared to pass or fail our migration barriers in conducting compounds. The mean error of r²SCAN was 1.56 eV for 3 loosely measured activation energies of guests in films of TiN (205% of their size, with all of ours too high). Such measurements disagree widely, and a film may have open gaps between its grains. The perfect crystal's energy, from which a segregation energy counts, is corrected to a cell of 432 sites, by a method's own change there, or else by that of r²SCAN (or RPBE, for RPBE+D4). In MoSi2 and WSi2 a defect's energy can converge slowly with the cell's size. So a weak binding's sign may differ at a lower coverage. "], "members": [{"member": "(103)[010] symmetric tilt boundary", "r²SCAN": -0.11, "PBEsol": -0.27, "RPBE": -0.25}, {"member": "(211) twin boundary", "r²SCAN": -0.66, "PBEsol": -0.76, "RPBE": -0.71}, {"member": "(112)[1-10] symmetric tilt boundary", "r²SCAN": -0.63, "PBEsol": -0.61, "RPBE": -0.6}, {"member": "(114)[1-10] symmetric tilt boundary", "r²SCAN": -0.63, "PBEsol": -0.62, "RPBE": -0.6}], "agreement": {"margin": 0.05, "all methods": {"on_each_member's_sign": {"agree": 4, "disagree": 0}, "on_each_pair's_order": {"agree": 3, "disagree": 0, "too_close_to_tell": 3}}, "PBEsol against r²SCAN": {"on_each_member's_sign": {"agree": 4, "disagree": 0}, "on_each_pair's_order": {"agree": 3, "disagree": 0, "too_close_to_tell": 3}, "mean_difference": -0.0575, "mean_absolute_difference_as_percent_of_the_mean_size": 14.3, "mean_absolute_difference_in_changes_between_members_as_percent_of_their_mean_size": 39.4}, "RPBE against r²SCAN": {"on_each_member's_sign": {"agree": 4, "disagree": 0}, "on_each_pair's_order": {"agree": 3, "disagree": 0, "too_close_to_tell": 3}, "mean_difference": -0.0325, "mean_absolute_difference_as_percent_of_the_mean_size": 12.3, "mean_absolute_difference_in_changes_between_members_as_percent_of_their_mean_size": 35.8}}}]}